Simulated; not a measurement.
{"property": "segregation of a dopant, solute or vacancy to a planar fault", "host": "TiSi2", "host_structure": "C54", "fault": "stacking fault on (0 0 1), with a shift of 1/4[1 1 0]", "guest": "B on a site of Si", "series": ["Guests on sites of Si at the stacking fault on (0 0 1), with a shift of 1/4[1 1 0] in C54 TiSi2"], "definition": "A segregation energy is that of the cell with the guest at a site, less that with it at the reference, 11.8 Å from the fault's middle. A negative one means that the fault binds the guest.", "method": "r²SCAN, with plane waves and PAW, in a fixed periodic cell of 108 sites, in which the faults lie 26 Å apart and the guest 8.2 Å from its images. The learned potential PET-MAD, which knows no charge, relaxed 15 starts, with the guest or its neighbours pushed off each site. r²SCAN relaxed every atom, from each ideal site and from a form off it, keeping each start's symmetry. The plane waves faded out smoothly about a cutoff of 360 eV, with Gaussian smearing of 0.2 eV, and energies are taken to zero width. It was relaxed on 3×3×1 k-points, and its energy is on 9×9×2. The DFT code's search for lower electronic states ran on each final structure, on the coarser mesh, and included magnetic ones. PBEsol and RPBE repeated the main sites as single points on r²SCAN's structures, at 330 and 330 eV. The structures were scaled by 0.996 for PBEsol and 1.011 for RPBE, which brings the pure host to that functional's own volume. There is no spin–orbit coupling, and no vibration or temperature. Neighbours are listed out to 3.07 Å, or to 1.22 times the nearest one's distance if that is more.", "known_errors": "These segregation energies haven't been checked against measurements. Wider or longer cells, or denser k-meshes, moved the energies of ten substitutional solutes in nonmagnetic elemental metals by 0.005 eV (5%) on average, and at most by 0.02. Larger cells weren't tried in compounds. A search with three times the starts and no symmetry changed one of 13 cases drawn at random, none of them an interstitial, by over 0.01 eV. That was Ni in TiN, by 0.06, which can leave its site in several directions. A metal's expansion is an estimate, corrected by the finer mesh's stress and a guessed stiffness, and can differ by 0.05 Å from its relaxed structure's.", "segregation_energy_on_the_site_nearest_the_fault's_middle_eV": {"r2SCAN": 0.105, "PBEsol": 0.109, "RPBE": 0.102}, "agreement": "The methods agree on the sign. They span 0.007, or 7% of their mean size.", "lowest_site_near_the_fault": {"height_ang": 5.35, "segregation_energy_eV": {"r2SCAN": 0.03, "PBEsol": 0.034, "RPBE": 0.031}}, "sites": [{"height_ang": 1.06, "segregation_energy_eV": {"r2SCAN": 0.105, "PBEsol": 0.109, "RPBE": 0.102}, "r2SCAN": {"without_the_guest": {"neighbours_ang": "1 Si at 2.511, 1 Si at 2.549, 1 Ti at 2.569, 1 Ti at 2.574, 1 Si at 2.658, 1 Ti at 2.710, 1 Ti at 2.740, 1 Si at 2.751, 1 Ti at 2.804, 1 Si at 2.846", "bader_charge_e": -0.62}, "neighbours_ang": "1 Si at 2.268, 1 Si at 2.423, 1 Si at 2.465, 1 Ti at 2.527, 1 Ti at 2.533, 1 Ti at 2.592, 1 Si at 2.634, 1 Ti at 2.783, 1 Ti at 2.822, 1 Si at 2.921", "move_off_the_site_ang": 0.12, "bader_charge_e": -0.93, "segregation_on_the_coarser_mesh_eV": 0.115}}, {"height_ang": 3.21, "segregation_energy_eV": {"r2SCAN": 0.062, "PBEsol": 0.062, "RPBE": 0.06}, "r2SCAN": {"without_the_guest": {"neighbours_ang": "1 Si at 2.511, 1 Si at 2.539, 1 Ti at 2.551, 1 Ti at 2.558, 1 Si at 2.679, 1 Ti at 2.720, 1 Si at 2.749, 1 Ti at 2.759, 1 Ti at 2.775, 1 Si at 2.826", "bader_charge_e": -0.63}, "neighbours_ang": "1 Si at 2.270, 1 Ti at 2.425, 1 Si at 2.457, 1 Ti at 2.493, 1 Si at 2.525, 1 Ti at 2.620, 1 Ti at 2.643, 1 Si at 2.787, 1 Si at 2.868, 1 Ti at 2.980", "move_off_the_site_ang": 0.22, "bader_charge_e": -0.92, "segregation_on_the_coarser_mesh_eV": 0.072}}, {"height_ang": 5.35, "segregation_energy_eV": {"r2SCAN": 0.03, "PBEsol": 0.034, "RPBE": 0.031}, "r2SCAN": {"without_the_guest": {"neighbours_ang": "1 Si at 2.518, 1 Si at 2.539, 1 Ti at 2.554, 1 Ti at 2.562, 1 Si at 2.656, 1 Ti at 2.727, 1 Ti at 2.740, 1 Si at 2.786, 1 Ti at 2.786, 1 Si at 2.812", "bader_charge_e": -0.62}, "neighbours_ang": "1 Si at 2.300, 1 Si at 2.416, 1 Si at 2.469, 1 Ti at 2.487, 1 Ti at 2.513, 1 Ti at 2.667, 1 Si at 2.722, 1 Ti at 2.743, 1 Ti at 2.788, 1 Si at 2.820", "move_off_the_site_ang": 0.07, "bader_charge_e": -0.91, "segregation_on_the_coarser_mesh_eV": 0.034}}, {"height_ang": 9.62, "segregation_energy_eV": {"r2SCAN": 0.0}, "r2SCAN": {"without_the_guest": {"neighbours_ang": "2 Si at 2.521, 2 Ti at 2.546, 1 Si at 2.677, 2 Ti at 2.739, 1 Ti at 2.775, 2 Si at 2.787", "bader_charge_e": -0.62}, "neighbours_ang": "1 Si at 2.346, 1 Si at 2.361, 2 Ti at 2.466, 1 Si at 2.630, 1 Si at 2.705, 1 Ti at 2.711, 1 Si at 2.718, 1 Ti at 2.747, 1 Ti at 2.757", "move_off_the_site_ang": 0.03, "bader_charge_e": -0.89, "segregation_on_the_coarser_mesh_eV": -0.001}}, {"height_ang": 11.75, "role": "the reference", "stands_at_eV": 0.0, "r2SCAN": {"without_the_guest": {"neighbours_ang": "2 Si at 2.521, 2 Ti at 2.546, 1 Si at 2.675, 2 Ti at 2.738, 1 Ti at 2.777, 2 Si at 2.789", "bader_charge_e": -0.62}, "neighbours_ang": "2 Si at 2.349, 2 Ti at 2.471, 1 Si at 2.602, 2 Si at 2.723, 1 Ti at 2.727, 2 Ti at 2.744", "move_off_the_site_ang": 0.01, "bader_charge_e": -0.9}}], "relaxation_volume_at_the_reference_from_the_cell's_pressure_r2SCAN_ang3": -5.9, "clean_fault_r2SCAN": {"energy_mJ_per_m2": 186, "expansion_along_the_normal_ang": 0.08, "volume_for_each_site_ang3": 14.01}, "perfect_crystal_r2SCAN": {"space_group": "Fddd (70)", "unstrained_cell_to_which_the_indices_refer": {"a_ang": 8.228, "b_ang": 4.778, "c_ang": 8.523, "alpha": 90.0, "beta": 90.0, "gamma": 90.0}, "bulk_modulus_at_fixed_shape_and_sites_GPa": 151}, "structures_r2SCAN": {"about": "The atoms are those nearest the guest, in Å from it, with z along the fault's normal.", "cell_ang": [[7.115, 4.132, 0.0], [-7.157, 4.132, 0.0], [-1.179, -2.066, 25.653]], "at_a_height_of_1.06_ang": ["B 0.000 0.000 0.000", "Si -0.970 0.533 1.979", "Si 0.119 2.419 -0.044", "Si 1.243 0.490 -2.071", "Ti -1.053 -0.773 -2.164", "Ti 1.288 -0.782 2.037", "Ti -2.264 1.262 -0.036", "Si -2.182 -1.475 -0.015", "Ti 2.483 1.255 -0.003", "Ti 0.135 -2.819 -0.017", "Si 2.503 -1.506 -0.062", "Si 1.276 1.976 2.118", "Si -1.117 2.030 -2.198", "Si -1.095 -2.179 2.112", "Si 1.293 -2.123 -2.197", "Ti -1.082 3.331 2.083", "Ti -3.444 -0.793 2.091", "Si -3.442 0.538 -2.183", "Ti 1.282 3.323 -2.204", "Si 3.720 0.576 2.100", "Ti 3.685 -0.784 -2.211", "Ti -1.056 -0.782 4.238", "Si 1.353 0.594 4.222", "Ti 0.112 1.267 -4.309", "Si -3.489 1.972 2.085", "Si 0.149 -1.488 -4.328"], "at_the_reference": ["B 0.000 0.000 0.000", "Si -0.031 1.253 1.984", "Si 1.076 -0.645 -1.987", "Ti -1.177 0.675 -2.064", "Ti 0.000 -1.357 2.067", "Si 2.249 1.307 0.001", "Si -0.011 -2.721 -0.028", "Si -2.371 1.341 0.029", "Ti -2.358 -1.370 -0.002", "Ti -0.033 2.743 -0.020", "Ti 2.367 -1.388 0.017", "Si -2.376 0.002 2.138", "Si -1.176 -2.065 -2.141", "Si 2.403 0.004 2.127", "Si 1.194 2.085 -2.130", "Ti 3.541 0.680 -2.116", "Si 2.357 -2.784 2.122", "Si -1.247 3.430 -2.125", "Si -3.592 -0.711 -2.119", "Si -2.402 -2.768 2.116", "Ti 1.157 0.675 4.230", "Ti 1.163 0.672 -4.232", "Si -1.233 -0.699 -4.237", "Si -1.223 -0.723 4.240", "Si 0.027 -4.124 2.102", "Si -3.569 2.068 -2.106"]}, "run_times": ["r²SCAN relaxation of the perfect crystal, in the DFT code (6 atoms): 77 s on 8 vCPUs (AMD EPYC).", "a search of a boundary's structures on the learned potential PET-MAD (36 atoms): 45 s on 16 vCPUs (AMD EPYC).", "r²SCAN relaxation of a fault, with single points of it and of the perfect crystal, in the DFT code (36 atoms): 435 s on 16 vCPUs (AMD EPYC).", "a search of a guest's sites and forms on the learned potential PET-MAD (108 atoms): 47 s on 16 vCPUs (AMD EPYC).", "r²SCAN runs of the wide cell without a guest, in the DFT code, 2 runs (108 atoms): 119 to 273 s each on 16 vCPUs (AMD EPYC).", "r²SCAN relaxation and single point of a guest at one site, in the DFT code, 10 runs (108 atoms): 427 to 1,305 s each on 16 vCPUs (AMD EPYC, Intel Xeon, Intel Xeon Platinum 8488C).", "PBEsol search for the perfect crystal's volume, in the DFT code (6 atoms): 32 s on 8 vCPUs (AMD EPYC).", "PBEsol single points on r²SCAN's structures, in the DFT code, 4 runs (108 atoms): 286 to 982 s each on 16 vCPUs (AMD EPYC, Intel Xeon, Intel Xeon Platinum 8488C).", "RPBE search for the perfect crystal's volume, in the DFT code (6 atoms): 28 s on 8 vCPUs (AMD EPYC).", "RPBE single points on r²SCAN's structures, in the DFT code, 4 runs (108 atoms): 283 to 2,564 s each on 16 vCPUs (AMD EPYC, Intel Xeon, Intel Xeon 6975P-C)."]}